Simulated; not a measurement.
{"formula": "MgPt7As2", "space_group": "I4/mmm", "property": "plasma frequency and Fermi velocity", "method": {"name": "r²SCAN", "program": "The DFT code and BoltzTraP2 26.3.1", "known_error": "In our tests on 28 metals, its plasma frequencies missed the measured ones by 13% in the median and were mostly too high, most of all in the magnets Fe and FeSn, at 1.7 and 2.6 times the measured."}, "notes": ["BoltzTraP2 interpolated the bands from 302 irreducible k-points. The sums over the Fermi surface are at 300 K, without spin–orbit coupling. The plasma frequency is Drude's, unscreened. All electrons are taken to have one mean free path λ, which isn't calculated. Correlations that make electrons heavier are left out."], "values": {"plasma_frequency_eV": 5.14, "rms_fermi_velocity_1e5_m_per_s": 6.57, "resistivity_times_mean_free_path_1e-16_ohm_m2": 13.2, "lowest_plasma_frequency_eV": 4.94, "highest_plasma_frequency_eV": 5.53, "resistivity_times_mean_free_path_along_best_axis_1e-16_ohm_m2": 11.6, "resistivity_times_mean_free_path_along_worst_axis_1e-16_ohm_m2": 14.2}, "structure": {"cell": {"a": 3.944, "c": 20.923}, "sites": [["Mg", "2a", 0, 0, 0], ["Pt", "2b", 0, 0, 0.5], ["Pt", "4d", 0, 0.5, 0.25], ["Pt", "8g", 0, 0.5, 0.0956], ["As", "4e", 0, 0, 0.3298]], "relaxed_in": "r²SCAN", "starting_structure": "a guess, made by putting other elements into a known structure and scaling its cell"}, "ground_state": {"method": "r²SCAN", "program": "dft", "energy_above_hull_meV_per_atom": 53, "magnetic_order": "none"}, "notes_on_the_results": {"notes": ["The plasma frequency is 4.94 eV in the ab plane and 5.53 along c, with a root mean square of 5.14. On their own k-mesh, these sums have 0.38 states per eV and atom at the Fermi level.", "The resistivity times λ is 14.2 × 10⁻¹⁶ Ω m² in the ab plane and 11.6 along c, with a harmonic mean of 13.2."]}, "run_times": {"this_property": ["r²SCAN single point with band energies (10 atoms, 288 k-points, bands at 65 k-points): 19 s on 4 vCPUs (AMD EPYC).", "r²SCAN single point with band energies, 4 runs (10 atoms, 288 k-points): from 11 s (bands at 157 k-points) to 19 s (bands at 320 k-points) on 16 vCPUs (AMD EPYC), summing to 59 s.", "BoltzTraP2, band interpolation and Boltzmann transport, 3 runs (10 atoms, 7 bands): from 10 s (65 irreducible k-points) to 11 s (157 irreducible k-points) on 4 vCPUs (Intel Xeon), summing to 31 s.", "Together these used 19 vCPU-minutes."]}}